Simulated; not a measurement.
{"material": "P2₁/c Ba₂TiO₄(010) on Pmc2₁ AlGaN₂(010) [wurtzite (10-10)]", "family": "junctions of semiconductors and insulators", "design": {"substrate": "AlGaN2", "film": "Ba2TiO4", "fit": 1}, "method": "One abrupt interface between two stoichiometric slabs in vacuum, at 0 K, with the film strained to the substrate. Indices are on the axes of each space group's standard setting. Each crystal was relaxed beforehand in r²SCAN+rVV10 in VASP. The learned potential PET-MAD ranked its faces and endings, and with D3 chose the arrangement, and but for magnetic metals and some other magnets set the film's thinning and inner displacements and each slab's far face, which DFT holds as they are. r²SCAN+rVV10 in our DFT code (PAW, 480 eV, dipole correction) relaxed up to 6 Å on each side of the interface, and the same atoms of each slab alone, for up to three pairs of endings. The values are those of the pair with the highest work of separation less the cost of its two cuts, which is the potential's less what the bare slabs gain in DFT. Band edges are those of the unstrained bulk crystals in HSE06, plus any spin–orbit shift from r²SCAN in VASP, lined up by the atoms' potentials in each slab's middle, and followed to the interface along any field there.", "check_against_measurements": {"summary": "The valence offsets were compared with published measurements on 103 pairs, whatever face was measured, and the conduction offsets on 40, many of them derived from measured gaps. They were 0.91 and 0.93 eV off (root mean square). Half of the valence offsets were within 0.38 eV, but 19 missed by over 1 eV, and the worst by 3.9 eV. Sorted afterwards, those with a face that is said to be made neutral by a partly filled plane, or with a warning of a field, did no better than predicting no change, and those with a gap of over 6 eV were about 1.2 eV off. The work and the dipole are unchecked. About a fifth of the library was added after this comparison: most of its magnets, ordered alloys and semimetals, every crystal of over 24 atoms, and those with Pr, Nd or a noble gas.", "properties": {"valence offset": {"bar": "missed, with a mean error in a change of 0.92 eV, against a bar of 0.35 and 1.76 for predicting no change", "least_change_taken_as_resolved": "0.95 eV"}, "conduction offset": {"bar": "missed, with a mean error in a change of 0.70 eV, against a bar of 0.35 and 1.42 for predicting no change", "least_change_taken_as_resolved": "0.95 eV"}}}, "warnings": ["Under this face, AlGaN₂'s ordered cell has planes with unlike shares of Ga and Al, where a random alloy's are alike. So its bare levels and the values belong to this ordering and ending, and needn't be the alloy's.", "AlGaN₂ is a small ordered cell, which stands for a crystal whose mixed atoms are usually disordered. Its gap and band edges may differ from a random one's by a few tenths of an eV.", "Only those faces of Ba₂TiO₄ that have small cells were tried, so it may have one of lower energy.", "Nothing tests how far the two crystals would react in time, or whether this interface could be grown. Other faces, endings or oxygen contents can give very different values."], "caution": "Some of these results are doubtful; see the notes after them.", "substrate": {"formula": "AlGaN2", "space_group": "Pmc2_1", "lattice_lengths_A": [3.141, 5.435, 5.088], "face": "(010)", "cells_in_the_ending": 1, "outer_planes_before_relaxing": "GaN, AlN at 0.9 Å, AlN at 2.7 Å", "on_the_relaxed_bare_face": "each element's outermost atom lies at a depth of 0.0 Å for N, 0.2 Å for Ga and 0.8 Å for Al", "hse06_gap_eV": 4.39, "r2scan_rvv10_gap_without_spin_orbit_coupling_eV": 3.55, "spin_orbit_coupling_included": true, "bare_ionisation_energy_eV": 6.84, "bare_electron_affinity_eV": 2.45}, "film": {"formula": "Ba2TiO4", "space_group": "P2_1/c", "lattice_lengths_A": [6.095, 7.654, 11.82], "face": "(010)", "cells_in_the_ending": 1, "outer_planes_before_relaxing": "BaO, BaO₂ at 1.4 Å, TiO at 1.8 Å, TiO at 2.2 Å (the cut goes through a plane of Ba₂O₂, and leaves it partly filled, with BaO)", "on_the_relaxed_bare_face": "each element's outermost atom lies at a depth of 0.0 Å for O, 0.1 Å for Ba and 1.6 Å for Ti", "note": "The lattice lengths are the unstrained crystal's, and the bare levels the strained film's.", "hse06_gap_eV": 5.76, "r2scan_rvv10_gap_without_spin_orbit_coupling_eV": 4.77, "spin_orbit_coupling_included": true, "bare_ionisation_energy_eV": 5.34, "bare_electron_affinity_eV": -0.42}, "fit": "1 cell of Ba₂TiO₄(010) on 4 of AlGaN₂(010), with [100] along [10-1], in 63.9 Å² and 198 atoms; the film is strained by +2.0% and −1.9% in the plane and +0.2% along its normal", "values": {"valence_offset_eV": 0.08, "conduction_offset_eV": 1.46, "work_of_separation_J_per_m2": 0.97, "shortest_distance_across_A": 1.85, "interface_dipole_eV": -1.42, "alignment": "between types I and II, as the two valence edges are nearly level"}, "standard_errors": {}, "definitions": {"valence_offset_eV": "The film's valence edge less the substrate's.", "conduction_offset_eV": "The film's conduction edge less the substrate's.", "work_of_separation_J_per_m2": "The energy to part the interface into two relaxed slabs, with the film still strained.", "shortest_distance_across_A": "The shortest distance between an atom of the substrate and one of the film.", "interface_dipole_eV": "How far joining raises the film's levels against the substrate's, from where a common vacuum level puts them."}, "search": ["the learned potential PET-MAD, with D3's dispersion, relaxed 32 placings, and has a work of separation of 1.04 J/m² for this one", "AlGaN₂ ends, before relaxing and in one cell of its face, in GaN, AlN at 0.9 Å, AlN at 2.7 Å", "Ba₂TiO₄ ends, before relaxing and in one cell of its face, in BaO, BaO₂ at 1.4 Å, TiO at 1.8 Å, TiO at 2.2 Å (the cut goes through a plane of Ba₂O₂, and leaves it partly filled, with BaO)", "AlGaN₂'s indices are on its ordered cell's axes, and its (010) is the (10-10) face of its parent wurtzite"], "other_endings": [], "bonding": "shortest distance across 1.85 Å (O–Ga, the film's atom first); contacts within 1.17 times their covalent radii and 0.7 Å of both atoms' shortest: O–Ga 1.6 per nm² at 1.85 Å, Ba–N 4.7 per nm² at 2.85–3.26 Å, Ba–Al 1.6 per nm² at 3.18 Å, Ba–Ga 1.6 per nm² at 3.67 Å", "structure": {"cell_A": [[3.141, 5.088, 0.0], [-9.424, 5.088, 0.0], [0.0, 0.0, 56.0]], "symbols": "Ga N Al N N Al N Ga Ga N Al N N Al N Ga Ga N Al N N Al N Ga Ga N Al N N Al N Ga Ga N Al N N Al N Ga Ga N Al N N Al N Ga Ga N Al N N Al N Ga Ga N Al N N Al N Ga Ga N Al N N Al N Ga Ga N Al N N Al N Ga Ga N Al N N Al N Ga Ga N Al N N Al N Ga Ga N Al N N Al N Ga Ga N Al N N Al N Ga Ga N Al N N Al N Ga Ga N Al N N Al N Ga O Ba Ba O O Ti O O Ti O O Ba O Ba Ba O Ba O O Ti O O Ti O O Ba O Ba Ba O Ba O O Ti O O Ti O O Ba O Ba Ba O Ba O O Ti O O Ti O O Ba O Ba Ba O Ba O O Ti O O Ti O O Ba Ba O", "substrate_atoms": 128, "positions_from_the_learned_potential_A": [[-6.28, 5.26, 7.83], [-6.28, 7.05, 7.61], [-4.71, 7.62, 8.38], [-7.85, 4.42, 8.48], [-4.71, 6.98, 10.22], [-4.71, 5.1, 10.3], [-6.28, 9.59, 11.13], [-6.28, 7.62, 11.15], [-6.28, 5.09, 12.99], [-6.28, 7.05, 13.01], [-4.71, 7.63, 13.89], [-7.85, 4.43, 13.92], [-4.71, 6.98, 15.65], [-4.71, 5.09, 15.69], [-6.28, 9.6, 16.56], [-6.28, 7.63, 16.59], [-6.28, 5.09, 18.42], [-6.28, 7.05, 18.45], [-4.71, 7.63, 19.32], [-7.85, 4.43, 19.36], [-4.71, 6.98, 21.09], [-4.71, 5.09, 21.12], [-6.28, 9.6, 22.0], [-6.28, 7.63, 22.02], [-6.29, 5.09, 23.84], [-6.27, 7.05, 23.88], [-4.74, 7.67, 24.75], [-7.83, 4.45, 24.8], [-4.73, 7.0, 26.59], [-4.71, 5.11, 26.52], [-6.28, 9.67, 27.37], [-6.33, 7.83, 27.51], [-3.14, 5.26, 7.83], [-3.14, 7.05, 7.61], [-1.57, 7.62, 8.38], [-4.71, 4.42, 8.48], [-1.57, 6.98, 10.22], [-1.57, 5.1, 10.3], [-6.28, 4.5, 11.13], [-3.14, 7.62, 11.15], [-3.14, 5.09, 12.99], [-3.14, 7.05, 13.01], [-4.71, 2.54, 13.89], [-4.71, 4.43, 13.92], [-1.57, 6.98, 15.65], [-1.57, 5.09, 15.69], [-6.28, 4.51, 16.56], [-3.14, 7.63, 16.59], [-3.14, 5.09, 18.42], [-3.14, 7.05, 18.45], [-4.71, 2.54, 19.32], [-4.71, 4.43, 19.36], [-1.57, 6.98, 21.09], [-1.57, 5.09, 21.12], [-6.28, 4.51, 22.0], [-3.14, 7.63, 22.02], [-3.14, 5.08, 23.84], [-3.16, 7.04, 23.9], [-4.72, 2.55, 24.68], [-4.71, 4.43, 24.76], [-1.57, 6.97, 26.52], [-1.56, 5.07, 26.62], [-6.23, 4.55, 27.42], [-3.14, 7.85, 27.11], [-0.0, 0.17, 7.83], [0.0, 1.96, 7.61], [-7.85, 7.62, 8.38], [1.57, 4.42, 8.48], [-7.85, 6.98, 10.22], [-7.85, 5.1, 10.3], [-0.0, 4.5, 11.13], [-0.0, 2.53, 11.15], [-0.0, 0.0, 12.99], [0.0, 1.96, 13.01], [1.57, 2.54, 13.89], [1.57, 4.43, 13.92], [-7.85, 6.98, 15.65], [-7.85, 5.09, 15.69], [0.0, 4.51, 16.56], [0.0, 2.55, 16.59], [-0.0, 0.0, 18.42], [0.0, 1.96, 18.45], [1.57, 2.54, 19.32], [1.57, 4.43, 19.36], [-7.85, 6.98, 21.09], [-7.85, 5.09, 21.12], [0.0, 4.51, 22.0], [0.0, 2.55, 22.02], [-6.28, 10.17, 23.87], [0.01, 1.96, 23.89], [-7.82, 7.65, 24.73], [1.55, 4.45, 24.8], [-7.81, 7.0, 26.52], [-7.85, 5.12, 26.64], [-0.03, 4.46, 27.46], [0.02, 2.65, 27.11], [-0.0, 5.26, 7.83], [-3.14, 1.96, 7.61], [-1.57, 2.53, 8.38], [-1.57, 4.42, 8.48], [-1.57, 1.89, 10.22], [1.57, 5.1, 10.3], [-3.14, 4.5, 11.13], [-3.14, 2.53, 11.15], [-0.0, 5.09, 12.99], [-3.14, 1.96, 13.01], [-1.57, 2.54, 13.89], [-1.57, 4.43, 13.92], [-1.57, 1.89, 15.65], [1.57, 5.09, 15.69], [-3.14, 4.51, 16.56], [-3.14, 2.55, 16.59], [-0.0, 5.09, 18.42], [-3.14, 1.96, 18.45], [-1.57, 2.54, 19.32], [-1.57, 4.43, 19.36], [-1.57, 1.89, 21.09], [1.57, 5.09, 21.12], [-3.14, 4.51, 22.0], [-3.14, 2.55, 22.02], [0.0, 5.07, 23.85], [-3.15, 1.95, 23.88], [-1.57, 2.55, 24.69], [-1.58, 4.44, 24.8], [-1.61, 1.88, 26.52], [1.57, 5.06, 26.64], [-3.16, 4.53, 27.41], [-3.15, 2.72, 27.14], [-3.22, 2.38, 48.39], [-1.26, 0.87, 48.27], [-3.9, 8.77, 47.21], [-6.56, 9.01, 47.09], [-6.26, 6.08, 47.01], [-3.96, 2.15, 46.79], [0.32, 2.2, 46.89], [-2.47, 6.52, 46.56], [-7.3, 7.45, 46.46], [0.4, 6.04, 46.04], [-3.91, 3.65, 45.76], [-1.33, 4.03, 45.84], [-4.29, 8.91, 44.76], [2.69, 5.31, 44.63], [-4.61, 5.97, 44.8], [-7.09, 7.47, 44.67], [-3.97, 2.28, 43.44], [-1.23, 2.37, 43.29], [-2.13, 5.08, 43.29], [-7.18, 3.97, 42.99], [0.82, 4.48, 42.85], [-5.47, 4.48, 42.65], [-0.89, 3.97, 42.51], [-8.39, 5.12, 42.22], [-4.39, 7.45, 42.21], [-7.08, 7.39, 42.03], [-3.81, 2.31, 40.92], [-1.35, 0.92, 40.81], [-3.63, 5.25, 40.85], [-1.18, 3.86, 40.74], [-4.19, 8.95, 39.64], [-6.87, 8.88, 39.46], [-6.01, 6.13, 39.44], [-0.95, 7.28, 39.15], [0.49, 1.68, 39.03], [-2.66, 6.77, 38.81], [-7.23, 7.28, 38.68], [0.27, 6.13, 38.39], [-3.73, 3.8, 38.37], [-1.04, 3.86, 38.19], [-4.32, 8.94, 37.09], [2.65, 5.25, 36.98], [-4.49, 6.01, 37.01], [-6.95, 7.4, 36.91], [-3.94, 2.31, 35.8], [-1.25, 2.37, 35.62], [-2.1, 5.12, 35.61], [-7.18, 3.97, 35.32], [0.82, 4.48, 35.18], [-5.48, 4.55, 35.01], [-0.88, 3.96, 34.83], [-8.41, 5.07, 34.52], [-4.37, 7.46, 34.54], [-7.11, 7.37, 34.36], [-4.02, 2.2, 33.28], [-1.49, 0.92, 32.99], [-3.55, 5.34, 33.24], [-1.15, 3.78, 33.08], [-4.51, 9.09, 31.96], [-7.1, 8.75, 31.96], [-6.07, 6.09, 31.82], [-4.23, 2.29, 31.49], [0.58, 1.49, 31.18], [-2.88, 7.2, 31.07], [-7.21, 7.24, 30.98], [0.01, 6.12, 30.86], [-3.49, 3.88, 31.0], [-0.86, 3.8, 30.47], [-4.47, 5.66, 29.61], [-6.45, 7.34, 29.3]], "relaxed_positions_A": [[-6.28, 5.26, 7.83], [-6.28, 7.05, 7.61], [-4.71, 7.62, 8.38], [-7.85, 4.42, 8.48], [-4.71, 6.98, 10.22], [-4.71, 5.1, 10.3], [-6.28, 9.59, 11.13], [-6.28, 7.62, 11.15], [-6.28, 5.09, 12.99], [-6.28, 7.05, 13.01], [-4.71, 7.63, 13.89], [-7.85, 4.43, 13.92], [-4.71, 6.98, 15.65], [-4.71, 5.09, 15.69], [-6.28, 9.6, 16.56], [-6.28, 7.63, 16.59], [-6.28, 5.09, 18.42], [-6.28, 7.05, 18.45], [-4.71, 7.63, 19.32], [-7.85, 4.43, 19.36], [-4.71, 6.98, 21.09], [-4.71, 5.09, 21.12], [-6.28, 9.6, 22.0], [-6.28, 7.63, 22.02], [-6.29, 5.09, 23.85], [-6.27, 7.05, 23.88], [-4.74, 7.66, 24.76], [-7.84, 4.45, 24.8], [-4.73, 6.98, 26.58], [-4.71, 5.09, 26.53], [-6.27, 9.65, 27.37], [-6.33, 7.81, 27.52], [-3.14, 5.26, 7.83], [-3.14, 7.05, 7.61], [-1.57, 7.62, 8.38], [-4.71, 4.42, 8.48], [-1.57, 6.98, 10.22], [-1.57, 5.1, 10.3], [-6.28, 4.5, 11.13], [-3.14, 7.62, 11.15], [-3.14, 5.09, 12.99], [-3.14, 7.05, 13.01], [-4.71, 2.54, 13.89], [-4.71, 4.43, 13.92], [-1.57, 6.98, 15.65], [-1.57, 5.09, 15.69], [-6.28, 4.51, 16.56], [-3.14, 7.63, 16.59], [-3.14, 5.09, 18.42], [-3.14, 7.05, 18.45], [-4.71, 2.54, 19.32], [-4.71, 4.43, 19.36], [-1.57, 6.98, 21.09], [-1.57, 5.09, 21.12], [-6.28, 4.51, 22.0], [-3.14, 7.63, 22.02], [-3.13, 5.09, 23.85], [-3.16, 7.05, 23.9], [-4.71, 2.54, 24.7], [-4.71, 4.43, 24.76], [-1.57, 6.95, 26.53], [-1.56, 5.05, 26.63], [-6.24, 4.52, 27.41], [-3.14, 7.82, 27.15], [-0.0, 0.17, 7.83], [0.0, 1.96, 7.61], [-7.85, 7.62, 8.38], [1.57, 4.42, 8.48], [-7.85, 6.98, 10.22], [-7.85, 5.1, 10.3], [-0.0, 4.5, 11.13], [-0.0, 2.53, 11.15], [0.0, 0.0, 12.99], [0.0, 1.96, 13.01], [1.57, 2.54, 13.89], [1.57, 4.43, 13.92], [-7.85, 6.98, 15.65], [-7.85, 5.09, 15.69], [0.0, 4.51, 16.56], [0.0, 2.55, 16.59], [0.0, 0.0, 18.42], [0.0, 1.96, 18.45], [1.57, 2.54, 19.32], [1.57, 4.43, 19.36], [-7.85, 6.98, 21.09], [-7.85, 5.09, 21.12], [0.0, 4.51, 22.0], [0.0, 2.55, 22.02], [-6.28, 10.17, 23.88], [0.01, 1.96, 23.89], [-7.83, 7.65, 24.74], [1.56, 4.45, 24.79], [-7.8, 6.99, 26.51], [-7.85, 5.11, 26.65], [-0.02, 4.43, 27.44], [0.03, 2.62, 27.15], [-0.0, 5.26, 7.83], [-3.14, 1.96, 7.61], [-1.57, 2.53, 8.38], [-1.57, 4.42, 8.48], [-1.57, 1.89, 10.22], [1.57, 5.1, 10.3], [-3.14, 4.5, 11.13], [-3.14, 2.53, 11.15], [0.0, 5.09, 12.99], [-3.14, 1.96, 13.01], [-1.57, 2.54, 13.89], [-1.57, 4.43, 13.92], [-1.57, 1.89, 15.65], [1.57, 5.09, 15.69], [-3.14, 4.51, 16.56], [-3.14, 2.55, 16.59], [0.0, 5.09, 18.42], [-3.14, 1.96, 18.45], [-1.57, 2.54, 19.32], [-1.57, 4.43, 19.36], [-1.57, 1.89, 21.09], [1.57, 5.09, 21.12], [-3.14, 4.51, 22.0], [-3.14, 2.55, 22.02], [0.0, 5.07, 23.86], [-3.14, 1.95, 23.88], [-1.57, 2.54, 24.71], [-1.58, 4.43, 24.8], [-1.6, 1.86, 26.52], [1.57, 5.04, 26.65], [-3.16, 4.5, 27.41], [-3.15, 2.69, 27.2], [-3.23, 2.38, 48.38], [-1.27, 0.87, 48.27], [-3.91, 8.76, 47.2], [-6.57, 9.01, 47.09], [-6.28, 6.08, 47.01], [-3.97, 2.14, 46.78], [0.31, 2.2, 46.88], [-2.49, 6.52, 46.56], [-7.31, 7.44, 46.46], [0.38, 6.04, 46.04], [-3.92, 3.65, 45.75], [-1.34, 4.03, 45.83], [-4.31, 8.9, 44.75], [2.67, 5.3, 44.63], [-4.62, 5.97, 44.8], [-7.11, 7.46, 44.66], [-3.99, 2.28, 43.43], [-1.24, 2.36, 43.28], [-2.14, 5.08, 43.29], [-7.19, 3.97, 42.98], [0.81, 4.47, 42.85], [-5.48, 4.48, 42.64], [-0.91, 3.97, 42.51], [-8.4, 5.12, 42.22], [-4.4, 7.45, 42.2], [-7.09, 7.39, 42.02], [-3.82, 2.31, 40.92], [-1.37, 0.91, 40.81], [-3.64, 5.24, 40.84], [-1.19, 3.85, 40.74], [-4.2, 8.94, 39.63], [-6.89, 8.88, 39.46], [-6.03, 6.13, 39.43], [-0.96, 7.28, 39.15], [0.47, 1.67, 39.02], [-2.67, 6.77, 38.8], [-7.24, 7.27, 38.67], [0.25, 6.13, 38.38], [-3.74, 3.79, 38.36], [-1.05, 3.85, 38.19], [-4.34, 8.94, 37.08], [2.64, 5.24, 36.97], [-4.51, 6.0, 37.01], [-6.96, 7.4, 36.9], [-3.95, 2.3, 35.8], [-1.26, 2.36, 35.62], [-2.12, 5.12, 35.6], [-7.19, 3.97, 35.31], [0.81, 4.47, 35.18], [-5.49, 4.54, 34.99], [-0.9, 3.96, 34.84], [-8.43, 5.06, 34.51], [-4.38, 7.46, 34.53], [-7.12, 7.36, 34.38], [-4.05, 2.15, 33.26], [-1.51, 0.9, 33.03], [-3.56, 5.33, 33.26], [-1.16, 3.77, 33.08], [-4.54, 9.08, 31.97], [-7.13, 8.73, 31.96], [-6.08, 6.08, 31.83], [-4.23, 2.27, 31.47], [0.56, 1.46, 31.2], [-2.89, 7.2, 31.01], [-7.23, 7.22, 30.99], [0.0, 6.1, 30.83], [-3.48, 3.87, 31.0], [-0.87, 3.76, 30.52], [-4.49, 5.64, 29.65], [-6.48, 7.31, 29.29]], "largest_force_eV_per_A": 0.063}, "notes_on_the_results": {"warnings": ["Ba₂TiO₄'s bare levels, and so the dipole, are those of its partly filled plane, and may be far from a real surface's. So may the line-up, where the crystals hardly bond."]}, "run_times": ["structure search with the learned potential PET-MAD and D3 (198 atoms): 512 s on 16 vCPUs (AMD EPYC).", "r²SCAN+rVV10 potentials and edges of a bulk crystal in our DFT code, 2 runs (8 to 28 atoms): 5 to 15 s each on 16 vCPUs (AMD EPYC).", "HSE06 band edges of a bulk crystal in our DFT code (8 atoms): 7 s on 16 vCPUs (AMD EPYC).", "HSE06 band edges of a bulk crystal in our DFT code (28 atoms): 9 s on 60 vCPUs (AMD EPYC).", "r²SCAN+rVV10 relaxation of a slab in our DFT code, 3 runs (70 to 198 atoms): 122 to 1,203 s each on 16 vCPUs (Intel Xeon).", "r²SCAN+rVV10 single point of a slab in our DFT code, 3 runs (70 to 198 atoms): 54 to 357 s each on 16 vCPUs (Intel Xeon)."]}